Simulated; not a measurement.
{"formula": "MnRh4Al3", "space_group": "I4/mmm", "property": "plasma frequency and Fermi velocity", "method": {"name": "r²SCAN", "program": "The DFT code and BoltzTraP2 26.3.1", "known_error": "In our tests on 28 metals, its plasma frequencies missed the measured ones by 13% in the median and were mostly too high, most of all in the magnets Fe and FeSn, at 1.7 and 2.6 times the measured."}, "notes": ["BoltzTraP2 interpolated the bands from 525 irreducible k-points. The sums over the Fermi surface are at 300 K, without spin–orbit coupling. The plasma frequency is Drude's, unscreened. All electrons are taken to have one mean free path λ, which isn't calculated. Correlations that make electrons heavier are left out.", "These are the figures of the magnetic order that is given, and can change much with that order.", "The remaining notes are on the crystal's structure and ground state.", "r²SCAN can give a metal moments that are too large, or that the real one lacks, and can choose the wrong order."], "structure": {"cell": {"a": 4.226, "c": 12.001}, "sites": [["Mn", "2a", 0, 0, 0], ["Rh", "8g", 0, 0.5, 0.1276], ["Al", "2b", 0, 0, 0.5], ["Al", "4e", 0, 0, 0.2489]], "relaxed_in": "r²SCAN", "starting_structure": "a guess, made by putting other elements into another crystal's structure, and relaxing or resizing it with learned potentials"}, "values": {"plasma_frequency_eV": 4.28, "rms_fermi_velocity_1e5_m_per_s": 7.83, "resistivity_times_mean_free_path_1e-16_ohm_m2": 21.4, "lowest_plasma_frequency_eV": 3.94, "highest_plasma_frequency_eV": 4.43, "resistivity_times_mean_free_path_along_best_axis_1e-16_ohm_m2": 20.0, "resistivity_times_mean_free_path_along_worst_axis_1e-16_ohm_m2": 25.0, "spin_polarisation_of_current_percent": 13}, "ground_state": {"method": "r²SCAN", "program": "dft", "energy_above_hull_meV_per_atom": 0, "magnetic_order": "ferromagnetic"}, "notes_on_the_results": {"notes": ["The plasma frequency is 4.43 eV in the ab plane and 3.94 along c, with a root mean square of 4.28.", "The resistivity times λ is 20.0 × 10⁻¹⁶ Ω m² in the ab plane and 25.0 along c, with a harmonic mean of 21.4.", "The mean plasma frequency is 3.22 eV for the majority spin and 2.81 eV for the minority spin, which add in squares. In these sums the two spins have 0.09 and 0.06 states per eV and atom, with root-mean-square velocities of 7.78 and 7.91 × 10⁵ m/s. With one relaxation time, the current's spin polarisation is 13%, in favour of the majority spin."]}, "run_times": {"this_property": ["r²SCAN single point with band energies, 5 runs (8 atoms, 784 k-points, spin-polarised): from 11 s (bands at 87 k-points) to 22 s (bands at 525 k-points) on 16 vCPUs (AMD EPYC), summing to 82 s.", "BoltzTraP2, band interpolation and Boltzmann transport, 3 runs (8 atoms): from 16 s (12 bands, 525 irreducible k-points) to 20 s (12 bands, 180 irreducible k-points) on 4 vCPUs (AMD EPYC), summing to 53 s.", "Together these used 25 vCPU-minutes."]}}